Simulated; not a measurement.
{"formula": "Sr3V2O3S4", "space_group": "P6_3", "property": "Bader charges", "method": {"name": "r²SCAN, with Bader's analysis of the density", "program": "our DFT code", "known_error": "In our tests on over 100 crystals, our DFT code's and VASP's mean charges of an element differed by 0.01 e in the median, and by about 0.3 e at most, in perchlorates, where our DFT code's match a calculation with all the electrons."}, "notes": ["Sites are numbered by element in the order of the structure's list, and are given only where an element's atoms differ by 0.05 e or more.", "A Bader charge is not an oxidation state: in a salt it's usually smaller, and in an alloy it also counts how the atoms share the space.", "Our own script averages the atoms' charges, and gives any maximum of the density on a bond between two like atoms of a non-metal or metalloid to those atoms.", "The remaining notes are on the crystal's structure and ground state.", "r²SCAN can choose the wrong magnetic order, or give one to a crystal that really has none."], "caution": "The crystal's structure or ground state is in some doubt; see the notes after the results.", "values": {"mean_charges_e": {"Sr": 1.61, "V": 1.81, "O": -1.14, "S": -1.25}, "charges_of_unlike_sites_e": {"V1": 1.5, "V2": 2.12, "S1": -1.2, "S2": -1.27}, "mean_basin_volumes_Å3": {"Sr": 18.2, "V": 8.7, "O": 16.3, "S": 29.4}}, "structure": {"cell": {"a": 9.676, "c": 5.894}, "sites": [["Sr", "6c", 0.0643, 0.378, 0], ["V", "2a", 0, 0, 0.2733], ["V", "2b", "1/3", "2/3", 0.6319], ["O", "6c", 0.1491, 0.6109, 0.7332], ["S", "2b", "1/3", "2/3", 0.256], ["S", "6c", 0.0357, 0.2198, 0.5238]], "relaxed_in": "r²SCAN", "starting_structure": "a guess, made by putting other elements into another crystal's structure, and relaxing or resizing it with learned potentials"}, "ground_state": {"method": "r²SCAN", "program": "our DFT code", "energy_above_hull_meV_per_atom": 0, "magnetic_order": "ferromagnetic", "kind_of_order_is_decided_in_this_method": false}, "notes_on_the_results": {"notes": ["The remaining notes are on the crystal's structure and ground state.", "The magnetic order is undecided, since the lowest states are too close to rank with confidence.", "A distortion to a lower symmetry shifts atoms by up to 0.01 Å, which is averaged out in the structure that is given.", "Without a U, the gap in r²SCAN of a compound with moments on an open d shell can be several times too narrow."]}, "run_times": {"this_property": ["Our DFT code, r²SCAN single point with Bader charges (24 atoms, 96 k-points, spin-polarised): 89 s on 16 vCPUs (AMD EPYC)."]}}